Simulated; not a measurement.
{"formula": "Ca3Au9Ga2", "space_group": "Pnnm", "property": "plasma frequency and Fermi velocity", "method": {"name": "r²SCAN", "program": "The DFT code and BoltzTraP2 26.3.1", "known_error": "In our tests on 28 metals, its plasma frequencies missed the measured ones by 13% in the median and were mostly too high, most of all in the magnets Fe and FeSn, at 1.7 and 2.6 times the measured."}, "notes": ["BoltzTraP2 interpolated the bands from 3150 irreducible k-points. The sums over the Fermi surface are at 300 K, without spin–orbit coupling. The plasma frequency is Drude's, unscreened. All electrons are taken to have one mean free path λ, which isn't calculated. Correlations that make electrons heavier are left out."], "values": {"plasma_frequency_eV": 4.13, "rms_fermi_velocity_1e5_m_per_s": 6.47, "resistivity_times_mean_free_path_1e-16_ohm_m2": 19.8, "lowest_plasma_frequency_eV": 3.56, "highest_plasma_frequency_eV": 4.69, "resistivity_times_mean_free_path_along_best_axis_1e-16_ohm_m2": 15.6, "resistivity_times_mean_free_path_along_worst_axis_1e-16_ohm_m2": 25.4}, "structure": {"cell": {"a": 9.463, "b": 13.539, "c": 4.468}, "sites": [["Ca", "2a", 0, 0, 0], ["Ca", "4g", 0.0064, 0.3182, 0], ["Au", "2d", 0, 0.5, 0.5], ["Au", "4g", 0.2278, 0.5025, 0], ["Au", "4g", 0.2681, 0.1325, 0], ["Au", "4g", 0.2777, 0.8674, 0], ["Au", "4g", 0.3958, 0.3294, 0], ["Ga", "4g", 0.3421, 0.6835, 0]], "relaxed_in": "r²SCAN", "starting_structure": "a guess, made by putting other elements into another crystal's structure, and relaxing or resizing it with learned potentials"}, "ground_state": {"method": "r²SCAN", "program": "dft", "energy_above_hull_meV_per_atom": 5, "magnetic_order": "none"}, "notes_on_the_results": {"notes": ["The plasma frequency is 4.69 eV along c, 4.06 along b and 3.56 along a, with a root mean square of 4.13. On their own k-mesh, these sums have 0.32 states per eV and atom at the Fermi level.", "The resistivity times λ is 15.6 × 10⁻¹⁶ Ω m² along c, 20.9 along b and 25.4 along a, with a harmonic mean of 19.8."]}, "run_times": {"this_property": ["r²SCAN single point with band energies, 21 runs (28 atoms, 72 k-points): from 33 s (bands at 36 k-points) to 6.2 min (bands at 320 k-points) on 16 vCPUs, summing to 71 min.", "BoltzTraP2, band interpolation and Boltzmann transport, 6 runs (28 atoms, 14 bands): from 3 s (36 irreducible k-points) to 69 s (3,150 irreducible k-points) on 4 vCPUs, summing to 98 s.", "Together these used 19 vCPU-hours."]}}